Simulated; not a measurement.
{"formula": "In3O2F5", "space_group": "Pnma", "property": "band gap", "method": {"name": "HSE06, without phonons or spin–orbit coupling, but for the values that name the coupling", "program": "dft", "known_error": "In our tests on 31 oxides and halides of Zn, Cd, Ga, In, Ge, Sn or Sb, HSE06's gap was nearly always narrower than the measured one, by 0.55 eV on average."}, "notes": ["Coordinates of k are in the reciprocal axes of the conventional cell."], "structure": {"cell": {"a": 5.444, "b": 16.802, "c": 5.109}, "sites": [["In", "4c", 0.2317, 0.25, 0.0481], ["In", "8d", 0.1665, 0.0961, 0.4598], ["O", "8d", 0.0443, 0.6682, 0.7979], ["F", "4c", 0.0937, 0.25, 0.6574], ["F", "8d", 0.1238, 0.5132, 0.7107], ["F", "8d", 0.1657, 0.6214, 0.3194]], "relaxed_in": "r²SCAN", "starting_structure": "a guess, made by putting other elements into another crystal's structure, and relaxing or resizing it with learned potentials"}, "values": {"band_gap_eV": 3.1, "gap_type": "indirect, but nearly direct", "valence_top_at": "zone-boundary point k = (0, 0, 0.5)", "conduction_bottom_at": "Γ", "least_direct_gap_eV": 3.11, "least_direct_gap_at": "Γ", "band_gap_with_spin_orbit_eV": 3.1}, "ground_state": {"method": "r²SCAN", "program": "dft", "energy_above_hull_meV_per_atom": 9, "band_gap_eV": 2.11, "magnetic_order": "none"}, "notes_on_the_results": {"notes": ["Spin–orbit coupling doesn't change the gap in r²SCAN on this structure, and so is taken not to change HSE06's."]}, "run_times": {"this_property": ["HSE06 single point with band energies (40 atoms, 18 k-points, bands at 3 k-points): 30 s on 16 vCPUs (AMD EPYC).", "r²SCAN+SOC single point with band energies (40 atoms, 18 k-points, with a search for the band edges over many further k-points): 32 s on 16 vCPUs (AMD EPYC).", "Together these used 17 vCPU-minutes.", "Of these, the runs added for a study of the band edges with spin–orbit coupling (methods run: r²SCAN+SOC) used 8.5 vCPU-minutes.", "A calculation may also rest on runs that weren't added for it."]}}